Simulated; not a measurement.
{"material": "P4₂/mnm SnO₂(101) on Cmc2₁ Mg₂PN₃(100)", "family": "junctions of semiconductors and insulators", "design": {"substrate": "Mg2PN3", "film": "SnO2", "fit": 1}, "method": "One abrupt interface between two stoichiometric slabs in vacuum, at 0 K, with the film strained to the substrate. Indices are on the axes of each space group's standard setting. Each crystal was relaxed beforehand in r²SCAN+rVV10 in VASP. The learned potential PET-MAD ranked its faces and endings, and with D3 chose the arrangement, and but for magnetic metals and some other magnets set the film's thinning and inner displacements and each slab's far face, which DFT holds as they are. r²SCAN+rVV10 in our DFT code (PAW, 480 eV, dipole correction) relaxed up to 6 Å on each side of the interface, and the same atoms of each slab alone, for up to three pairs of endings. The values are those of the pair with the highest work of separation less the cost of its two cuts, which is the potential's less what the bare slabs gain in DFT. Band edges are those of the unstrained bulk crystals in HSE06, plus any spin–orbit shift from r²SCAN in VASP, lined up by the atoms' potentials in each slab's middle, and followed to the interface along any field there.", "check_against_measurements": {"summary": "The valence offsets were compared with published measurements on 103 pairs, whatever face was measured, and the conduction offsets on 40, many of them derived from measured gaps. They were 0.91 and 0.93 eV off (root mean square). Half of the valence offsets were within 0.38 eV, but 19 missed by over 1 eV, and the worst by 3.9 eV. Sorted afterwards, those with a face that is said to be made neutral by a partly filled plane, or with a warning of a field, did no better than predicting no change, and those with a gap of over 6 eV were about 1.2 eV off. The work and the dipole are unchecked. About a fifth of the library was added after this comparison: most of its magnets, ordered alloys and semimetals, every crystal of over 24 atoms, and those with Pr, Nd or a noble gas.", "properties": {"valence offset": {"bar": "missed, with a mean error in a change of 0.92 eV, against a bar of 0.35 and 1.76 for predicting no change", "least_change_taken_as_resolved": "0.95 eV"}, "conduction offset": {"bar": "missed, with a mean error in a change of 0.70 eV, against a bar of 0.35 and 1.42 for predicting no change", "least_change_taken_as_resolved": "0.95 eV"}}}, "warnings": ["Nothing tests how far the two crystals would react in time, or whether this interface could be grown. Other faces, endings or oxygen contents can give very different values."], "substrate": {"formula": "Mg2PN3", "space_group": "Cmc2_1", "lattice_lengths_A": [9.699, 5.637, 4.687], "face": "(100)", "cells_in_the_ending": 1, "outer_planes_before_relaxing": "Mg₂N₂, P₂N₂ at 1.6 Å, Mg₂N₂ at 3.1 Å", "on_the_relaxed_bare_face": "each element's outermost atom lies at a depth of 0.0 Å for Mg, 0.1 Å for N and 1.5 Å for P", "hse06_gap_eV": 5.15, "r2scan_rvv10_gap_without_spin_orbit_coupling_eV": 4.32, "spin_orbit_coupling_included": false, "bare_ionisation_energy_eV": 4.44, "bare_electron_affinity_eV": -0.71}, "film": {"formula": "SnO2", "space_group": "P4_2/mnm", "lattice_lengths_A": [4.752, 4.752, 3.205], "face": "(101)", "cells_in_the_ending": 1, "outer_planes_before_relaxing": "O₂, Sn₂ at 0.8 Å, O₂ at 1.6 Å, O₂ at 2.7 Å", "on_the_relaxed_bare_face": "each element's outermost atom lies at a depth of 0.0 Å for O and 0.9 Å for Sn", "note": "The lattice lengths are the unstrained crystal's, and the bare levels the strained film's.", "hse06_gap_eV": 2.85, "r2scan_rvv10_gap_without_spin_orbit_coupling_eV": 1.75, "spin_orbit_coupling_included": true, "bare_ionisation_energy_eV": 8.76, "bare_electron_affinity_eV": 5.91}, "fit": "1 cell of SnO₂(101) on 1 of Mg₂PN₃(100), with [010] along [001], in 26.4 Å² and 90 atoms; the film is strained by −1.4% and −1.7% in the plane and +1.3% along its normal", "values": {"valence_offset_eV": -1.11, "conduction_offset_eV": -3.41, "work_of_separation_J_per_m2": 2.4, "shortest_distance_across_A": 1.9, "interface_dipole_eV": 3.21, "alignment": "staggered (type II), with the lower conduction edge in SnO₂ and the higher valence edge in Mg₂PN₃"}, "standard_errors": {}, "definitions": {"valence_offset_eV": "The film's valence edge less the substrate's.", "conduction_offset_eV": "The film's conduction edge less the substrate's.", "work_of_separation_J_per_m2": "The energy to part the interface into two relaxed slabs, with the film still strained.", "shortest_distance_across_A": "The shortest distance between an atom of the substrate and one of the film.", "interface_dipole_eV": "How far joining raises the film's levels against the substrate's, from where a common vacuum level puts them."}, "search": ["the learned potential PET-MAD, with D3's dispersion, relaxed 32 placings, and has a work of separation of 2.47 J/m² for this one", "Mg₂PN₃ ends, before relaxing and in one cell of its face, in Mg₂N₂, P₂N₂ at 1.6 Å, Mg₂N₂ at 3.1 Å", "SnO₂ ends, before relaxing and in one cell of its face, in O₂, Sn₂ at 0.8 Å, O₂ at 1.6 Å, O₂ at 2.7 Å"], "other_endings": [], "bonding": "shortest distance across 1.90 Å (O–Mg, the film's atom first); contacts within 1.17 times their covalent radii and 0.7 Å of both atoms' shortest: O–Mg 7.6 per nm² at 1.90–1.95 Å, Sn–N 7.6 per nm² at 2.34–2.36 Å", "structure": {"cell_A": [[4.687, 0.0, 0.0], [0.0, 5.637, 0.0], [0.0, 0.0, 50.4]], "symbols": "Mg Mg N N P P N N N N Mg Mg Mg Mg N N P P N N N N Mg Mg Mg Mg N N P P N N N N Mg Mg Mg Mg N N P P N N N N Mg Mg O O Sn Sn O O O O Sn Sn O O O O Sn Sn O O O O Sn Sn O O O O Sn Sn O O O O Sn Sn O O O O Sn Sn O O", "substrate_atoms": 48, "positions_from_the_learned_potential_A": [[2.38, 1.9, 6.86], [0.04, 3.74, 6.86], [4.47, 1.73, 6.96], [2.13, 3.91, 6.96], [2.45, 4.71, 8.33], [0.1, 0.93, 8.33], [4.11, 5.02, 8.35], [1.77, 0.61, 8.35], [2.11, 3.92, 9.72], [4.46, 1.71, 9.72], [4.68, 3.76, 9.94], [2.33, 1.88, 9.95], [2.34, 4.7, 11.62], [4.68, 0.94, 11.62], [4.45, 4.53, 11.84], [2.11, 1.11, 11.84], [2.44, 1.91, 13.2], [0.1, 3.73, 13.2], [4.11, 2.2, 13.2], [1.76, 3.44, 13.2], [2.11, 1.11, 14.57], [4.45, 4.53, 14.57], [4.68, 0.94, 14.79], [2.34, 4.7, 14.79], [2.34, 1.88, 16.47], [4.68, 3.75, 16.47], [4.45, 1.71, 16.69], [2.11, 3.93, 16.69], [2.44, 4.72, 18.05], [0.1, 0.91, 18.05], [4.11, 5.02, 18.05], [1.76, 0.62, 18.05], [2.11, 3.93, 19.42], [4.45, 1.71, 19.42], [4.68, 3.76, 19.65], [2.33, 1.88, 19.65], [2.35, 4.7, 21.31], [4.68, 0.94, 21.32], [4.44, 4.54, 21.55], [2.1, 1.09, 21.54], [2.42, 1.91, 22.9], [0.13, 3.72, 22.9], [4.08, 2.21, 22.88], [1.78, 3.44, 22.83], [1.97, 1.12, 24.25], [4.61, 4.55, 24.25], [4.62, 0.95, 24.38], [2.35, 4.68, 24.47], [1.31, 0.59, 43.54], [0.64, 3.41, 43.54], [4.66, 5.04, 42.65], [1.97, 2.22, 42.65], [3.04, 3.91, 41.93], [3.6, 1.09, 41.92], [1.23, 2.41, 40.76], [0.71, 5.23, 40.76], [4.46, 1.23, 40.0], [2.17, 4.05, 40.0], [3.07, 0.04, 39.15], [3.56, 2.85, 39.15], [1.2, 4.2, 38.16], [0.75, 1.38, 38.16], [4.49, 2.98, 37.31], [2.15, 0.17, 37.31], [3.09, 1.77, 36.46], [3.54, 4.59, 36.46], [1.2, 0.32, 35.47], [0.75, 3.14, 35.47], [4.49, 4.75, 34.62], [2.15, 1.93, 34.62], [3.09, 3.53, 33.77], [3.54, 0.72, 33.77], [1.2, 2.08, 32.78], [0.75, 4.9, 32.77], [4.49, 0.87, 31.93], [2.15, 3.69, 31.93], [3.09, 5.3, 31.08], [3.54, 2.48, 31.08], [1.27, 3.8, 30.04], [0.68, 0.96, 30.04], [4.49, 2.63, 29.25], [2.16, 5.46, 29.23], [2.93, 1.56, 28.49], [3.69, 4.34, 28.48], [1.41, 5.49, 27.24], [0.59, 2.67, 27.29], [4.46, 4.4, 26.59], [2.22, 1.65, 26.56], [2.82, 3.42, 25.87], [3.83, 0.59, 26.07]], "relaxed_positions_A": [[2.38, 1.9, 6.86], [0.04, 3.74, 6.86], [4.47, 1.73, 6.96], [2.13, 3.91, 6.96], [2.45, 4.71, 8.33], [0.1, 0.93, 8.33], [4.11, 5.02, 8.35], [1.77, 0.61, 8.35], [2.11, 3.92, 9.72], [4.46, 1.71, 9.72], [4.68, 3.76, 9.94], [2.33, 1.88, 9.95], [2.34, 4.7, 11.62], [4.68, 0.94, 11.62], [4.45, 4.53, 11.84], [2.11, 1.11, 11.84], [2.44, 1.91, 13.2], [0.1, 3.73, 13.2], [4.11, 2.2, 13.2], [1.76, 3.44, 13.2], [2.11, 1.11, 14.57], [4.45, 4.53, 14.57], [4.68, 0.94, 14.79], [2.34, 4.7, 14.79], [2.34, 1.88, 16.47], [4.68, 3.75, 16.47], [4.45, 1.71, 16.69], [2.11, 3.93, 16.69], [2.44, 4.72, 18.05], [0.1, 0.91, 18.05], [4.11, 5.02, 18.05], [1.76, 0.62, 18.05], [2.11, 3.93, 19.42], [4.45, 1.71, 19.42], [4.68, 3.76, 19.64], [2.33, 1.88, 19.65], [2.34, 4.7, 21.31], [4.67, 0.94, 21.32], [4.44, 4.53, 21.55], [2.11, 1.09, 21.56], [2.42, 1.92, 22.92], [0.13, 3.73, 22.9], [4.09, 2.21, 22.9], [1.78, 3.44, 22.85], [1.99, 1.13, 24.27], [4.61, 4.56, 24.26], [4.64, 0.95, 24.39], [2.35, 4.68, 24.48], [1.32, 0.62, 43.55], [0.65, 3.44, 43.55], [4.68, 5.07, 42.66], [1.99, 2.25, 42.66], [3.05, 3.94, 41.93], [3.61, 1.12, 41.93], [1.25, 2.44, 40.77], [0.73, 5.25, 40.77], [4.48, 1.26, 40.01], [2.19, 4.08, 40.01], [3.09, 0.07, 39.16], [3.57, 2.88, 39.16], [1.21, 4.22, 38.17], [0.76, 1.4, 38.16], [4.5, 3.01, 37.32], [2.16, 0.19, 37.32], [3.1, 1.8, 36.47], [3.56, 4.62, 36.47], [1.21, 0.35, 35.47], [0.76, 3.17, 35.47], [4.5, 4.78, 34.62], [2.16, 1.96, 34.63], [3.1, 3.56, 33.78], [3.56, 0.74, 33.77], [1.21, 2.11, 32.78], [0.76, 4.93, 32.78], [4.5, 0.9, 31.93], [2.16, 3.72, 31.93], [3.1, 5.32, 31.08], [3.56, 2.51, 31.08], [1.27, 3.82, 30.06], [0.7, 0.99, 30.05], [4.5, 2.65, 29.25], [2.17, 5.48, 29.23], [2.94, 1.59, 28.51], [3.7, 4.37, 28.49], [1.42, 5.5, 27.26], [0.62, 2.69, 27.31], [4.47, 4.42, 26.59], [2.23, 1.67, 26.56], [2.83, 3.44, 25.9], [3.87, 0.62, 26.1]], "largest_force_eV_per_A": 0.054}, "run_times": ["structure search with the learned potential PET-MAD and D3 (90 atoms): 198 s on 16 vCPUs (AMD EPYC).", "r²SCAN+rVV10 potentials and edges of a bulk crystal in our DFT code, 2 runs (6 to 12 atoms): 6 to 14 s each on 16 vCPUs (Intel Xeon).", "HSE06 band edges of a bulk crystal in our DFT code, 2 runs (6 to 12 atoms): 5 to 14 s each on 16 vCPUs (AMD EPYC).", "r²SCAN+rVV10 relaxation of a slab in our DFT code, 3 runs (42 to 90 atoms): 35 to 226 s each on 16 vCPUs (AMD EPYC, Intel Xeon).", "r²SCAN+rVV10 single point of a slab in our DFT code, 3 runs (42 to 90 atoms): 17 to 60 s each on 16 vCPUs (AMD EPYC)."]}